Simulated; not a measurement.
{"formula": "RaLa2FeS5", "space_group": "I4/mcm", "property": "magnetic ground state among collinear orders", "method": {"name": "r²SCAN", "program": "dft", "known_error": "On insulators without a U in our tests, it told rightly whether a magnet has a net moment or is an antiferromagnet in 124 of 135, missed measured ordered moments by 0.4 μB on average, and gave an order to 9 of 22 that really have none."}, "notes": ["The moments are spins alone, and a site's is that within a sphere whose radius is about 0.4 of its atom's shortest bond.", "A label such as S2 counts that element's sites, in the structure's order.", "The values with spin–orbit coupling rest on a further run, with no atom moved and the spins started along c. All the others leave it out.", "Nearly all the compounds of Ra from which the hull is built are copies of like elements' compounds, so a missing competing phase is likelier than usual."], "caution": "Some of these results are doubtful; see the notes after them.", "values": {"magnetic_order": "antiferromagnetic", "kind_of_order_is_decided_in_this_method": true, "net_moment_μB_per_formula_unit": 0.0, "site_moments_μB": {"Fe": [3.25, -3.25], "S2": [0.07, -0.07]}, "with_spin_orbit": {"sizes_of_spin_moments_μB": {"Fe": 3.25}}, "without_it_on_the_same_k_points": {"sizes_of_spin_moments_μB": {"Fe": 3.25}}, "list_of_orders": [{"order": "the ground state's order (spins opposed in half of the Fe–Fe pairs at 5.70 Å and none at 6.81 Å)", "energy_meV_per_magnetic_atom": -1.7}, {"order": "parallel spins", "energy_meV_per_magnetic_atom": 0}, {"order": "spins opposed in all of the Fe–Fe pairs at 5.70 Å and none at 6.81 Å", "energy_meV_per_magnetic_atom": 0.9}, {"order": "spins opposed in none of the Fe–Fe pairs at 5.70 Å and all at 6.81 Å", "energy_meV_per_magnetic_atom": 25}]}, "structure": {"cell": {"a": 8.058, "c": 13.627}, "sites": [["Ra", "4a", 0, 0, 0.25], ["La", "8h", 0.1635, 0.6635, 0], ["Fe", "4b", 0, 0.5, 0.25], ["S", "4c", 0, 0, 0], ["S", "16l", 0.1465, 0.6465, 0.364]], "relaxed_in": "r²SCAN", "starting_structure": "a guess, made by putting other elements into another crystal's structure, with its cell estimated from like compounds, by learned potentials and a fit to DFT's volumes"}, "ground_state": {"method": "r²SCAN", "program": "dft", "energy_above_hull_meV_per_atom": 0}, "notes_on_the_results": {"notes": ["By their coarse meshes of k-points, the list's energies can be several meV off.", "Spins are opposed in half of the Fe–Fe pairs at 5.70 Å and in none at 6.81 Å. The spins form alternating (110) layers, 5.7 Å apart.", "This is the lowest state found from nine collinear starts. The list's distances and energies, per Fe, are from rougher runs with fewer k-points, on the structure relaxed from parallel spins. With the full k-points, and relaxed only where that promised a gain, this state lies 1.6 meV per Fe below parallel spins. Relaxing this order promised next to no gain, so its structure is the one to which the parallel start relaxed. The list leaves out further states, from +64 up.", "The ground state's band edges weren't searched for again with spin–orbit coupling, so its gap with that may be too wide.", "Calculated moments can open a gap as narrow as this crystal's in one that is really a metal, as r²SCAN's do in TaSe₂, though a real gap may also be wider."]}}